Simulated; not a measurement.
{"material": "amorphous Sb₂₄Se₇₆", "family": "chalcogenide glasses", "design": {"Ge": 0, "As": 0, "Sb": 24, "Si": 0, "Ga": 0, "chalcogens": {"Se": 100}}, "nominal_atomic_percent": {"Sb": 24, "Se": 76.0}, "method": "One small cell of this glass. Two learned potentials were used, both NEPs fitted to r²SCAN-D3. The second is the first, fitted further with 1,739 structures of Sb with S, Se or Te. The second quenched this cell from the melt, at the density of its own larger glasses. The first's quench, which is also among the runs, only gave the glass's own record its density. r²SCAN-D3 in the DFT code relaxed the atoms without spin, with the volume held, and HSE06 was run on the result. A gap lies between a cell's highest filled and lowest empty levels at Γ. The gap without tail states leaves about four orbitals per hundred atoms out of each band. The formation energy is from the elements' crystals, with no correction. The quench is many orders of magnitude faster than any real melt's, and the glass has no hydrogen or pores, so a deposited film may be denser or lighter. This composition may crystallise or unmix when it is really melted. The potentials' structures are approximate, which can leave the gaps a little too narrow, and the second's haven't been compared with measurements. No glass with Sb and without Ge was compared with measurements.", "check_against_measurements": "None of these values has been checked against measurements.", "atoms_in_the_cell": {"Sb": 20, "Se": 63}, "shows_crystalline_order": false, "formation_energy_ev_per_atom": -0.064, "r2scan_gap_ev": null, "r2scan_gap_without_tail_states_ev": 1.521, "hse06_gap_ev": null, "hse06_gap_without_tail_states_ev": 2.005, "relaxation": {"converged": true, "largest_force_left_ev_per_angstrom": 0.054}, "structure_from_the_learned_potential": {"cubic_cell_side_angstrom": 13.73, "positions_angstrom": {"Sb": [[0.845, 4.421, 7.008], [6.182, 6.826, 2.943], [13.611, 8.294, 6.545], [10.383, 0.789, 1.356], [5.084, 10.916, 11.17], [8.55, 8.977, 5.539], [8.416, 10.562, 9.613], [12.096, 12.861, 10.299], [2.936, 1.702, 4.829], [3.9, 0.987, 10.259], [4.82, 8.261, 6.629], [13.533, 11.2, 1.678], [4.415, 10.664, 3.68], [12.201, 9.013, 11.122], [7.498, 4.333, 13.074], [13.393, 2.37, 2.475], [6.658, 13.53, 1.08], [7.194, 0.03, 4.692], [1.367, 11.625, 8.103], [2.754, 5.014, 2.725]], "Se": [[2.102, 2.712, 1.644], [3.266, 10.622, 1.145], [13.028, 5.096, 5.022], [12.851, 0.912, 0.362], [4.414, 12.432, 9.137], [12.209, 4.579, 1.574], [3.734, 0.079, 12.731], [10.064, 3.998, 2.378], [4.945, 13.344, 3.21], [6.124, 3.942, 9.374], [13.125, 2.768, 10.029], [1.143, 12.878, 3.256], [12.007, 4.786, 10.542], [9.181, 5.336, 4.167], [1.733, 10.043, 6.043], [9.723, 3.937, 7.728], [1.016, 2.863, 11.725], [9.904, 11.944, 1.394], [7.31, 12.148, 11.568], [6.375, 2.137, 5.975], [8.758, 8.149, 12.744], [0.174, 6.454, 13.473], [9.64, 3.086, 12.212], [9.434, 0.245, 8.36], [0.273, 7.107, 4.233], [3.011, 4.294, 5.376], [6.412, 1.827, 10.367], [1.356, 10.59, 11.739], [5.239, 7.509, 0.57], [13.374, 13.406, 5.007], [5.281, 4.403, 2.538], [7.791, 1.584, 2.651], [9.093, 0.852, 12.801], [10.159, 0.602, 6.14], [5.632, 10.658, 6.139], [0.865, 12.849, 11.273], [1.972, 9.592, 9.655], [3.962, 7.782, 4.106], [12.408, 8.243, 13.648], [7.788, 12.381, 7.799], [1.539, 9.295, 1.953], [6.411, 9.541, 0.488], [7.058, 5.552, 10.802], [5.107, 1.636, 0.1], [2.595, 4.226, 10.638], [1.485, 6.767, 7.912], [11.008, 2.806, 6.094], [9.987, 8.953, 7.611], [9.928, 7.642, 10.778], [11.378, 5.482, 8.403], [0.938, 1.013, 6.454], [10.155, 7.464, 4.001], [12.157, 10.109, 3.624], [10.333, 11.584, 3.701], [2.134, 7.336, 12.41], [12.499, 11.21, 8.317], [8.985, 6.263, 0.376], [11.102, 11.171, 12.026], [3.436, 5.394, 12.51], [6.824, 10.162, 2.713], [6.224, 9.144, 9.585], [7.024, 6.92, 6.183], [4.478, 1.07, 6.85]]}}, "structure_relaxed_by_dft": {"cubic_cell_side_angstrom": 13.73, "positions_angstrom": {"Sb": [[1.64, 4.112, 7.187], [5.977, 7.186, 2.774], [0.352, 7.942, 7.249], [10.503, 0.694, 1.807], [5.279, 11.09, 10.948], [8.46, 8.076, 5.179], [8.703, 10.408, 8.877], [11.983, 13.102, 10.148], [2.85, 1.425, 4.548], [4.012, 1.115, 9.868], [4.907, 8.301, 6.601], [13.333, 10.949, 1.695], [4.044, 11.069, 3.582], [12.122, 9.387, 11.176], [7.742, 4.416, 13.35], [13.611, 2.212, 2.582], [7.052, 13.619, 0.049], [7.034, 0.06, 4.085], [1.322, 11.628, 8.266], [2.584, 5.191, 2.798]], "Se": [[2.146, 2.911, 1.539], [3.081, 10.996, 1.15], [13.319, 4.772, 5.736], [12.84, 0.933, 0.507], [4.325, 12.46, 8.898], [12.464, 4.568, 2.091], [3.798, 0.373, 12.409], [10.245, 3.906, 2.093], [4.755, 13.535, 2.819], [6.593, 4.087, 9.433], [13.156, 3.438, 10.187], [1.181, 12.716, 3.333], [11.624, 5.286, 10.601], [9.459, 4.072, 4.389], [1.716, 9.92, 6.295], [9.694, 3.441, 8.05], [0.778, 3.272, 12.104], [9.783, 11.82, 1.557], [7.327, 12.608, 11.225], [6.35, 2.038, 5.621], [8.523, 8.265, 12.544], [13.075, 6.748, 13.551], [9.715, 3.131, 12.178], [9.262, 13.724, 8.423], [0.322, 6.847, 4.896], [3.362, 4.119, 5.156], [6.543, 1.79, 9.908], [1.203, 10.846, 11.817], [5.276, 8.008, 0.411], [13.342, 13.173, 5.078], [4.98, 4.853, 1.975], [7.763, 1.684, 2.256], [9.512, 0.872, 12.996], [10.563, 0.406, 6.438], [6.315, 10.304, 5.752], [0.822, 13.031, 11.106], [1.982, 9.658, 9.848], [3.847, 7.852, 4.123], [11.961, 8.829, 0.061], [7.725, 12.252, 7.297], [1.544, 9.26, 1.561], [6.47, 10.082, 0.469], [6.281, 5.367, 11.402], [5.388, 1.81, 13.347], [2.883, 4.17, 11.605], [2.235, 6.385, 8.208], [11.687, 2.228, 7.33], [9.969, 8.94, 7.085], [9.883, 7.979, 10.642], [10.783, 5.433, 8.391], [1.0, 0.804, 6.457], [10.307, 6.092, 5.139], [12.091, 9.853, 3.703], [10.237, 11.36, 3.818], [0.886, 7.171, 11.779], [12.375, 11.168, 8.49], [9.169, 6.561, 0.257], [10.999, 11.579, 11.966], [2.864, 6.314, 12.666], [6.5, 10.28, 2.879], [6.395, 9.231, 9.425], [6.81, 6.533, 6.445], [4.503, 0.889, 6.5]]}}, "notes_on_the_results": {"why_null": "Values of r2scan_gap_ev and hse06_gap_ev that aren't known to be sound are left out."}, "run_times": ["the first learned potential's quench at 0.5 K/ps in LAMMPS, 4 melts to a run, 4 runs (400 atoms): 6,013 to 6,071 s each on 4 vCPUs (AMD EPYC).", "the second learned potential's quench at 0.5 K/ps in LAMMPS, 16 melts to a run: 6,467 s on 16 vCPUs (AMD EPYC).", "the second learned potential's quench of small cells in LAMMPS, 6 cells to a run: 151 s on 8 vCPUs (AMD EPYC).", "r²SCAN-D3 relaxation of the atoms in the DFT code, 6 cells to a run: 323 s on 16 vCPUs (AMD EPYC).", "HSE06 single point, 6 cells to a run: 505 s on 16 vCPUs (Intel Xeon).", "r²SCAN-D3 single point, 6 cells to a run: 72 s on 16 vCPUs (AMD EPYC)."]}